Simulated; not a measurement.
{"formula": "SrPdAl9", "space_group": "P6_3/mmc", "property": "orbital make-up of the electronic states", "method": {"name": "r²SCAN, with Löwdin's projections of the states", "program": "our DFT code", "known_error": "In our tests on 61 crystals, our DFT code and VASP agreed within 0.05 eV on a centre and 1 point on a share nine times in ten, but another choice of orbitals often changes a share by 10 to 60% of itself, and typically moves a centre by 0.1 eV, or by 0.3 for an early metal's d and 0.7 for a metal's p."}, "notes": ["Our DFT code projects the states on free atoms' orbitals, made orthogonal by Löwdin's method, and our own script averages over energy, so counts and shares are approximate.", "A shell's centre is the mean energy of the middle 80% of its filled states, over all its element's atoms, and its marks are the means around their 10% and 90% points. Its count includes its share of the bonds, so a formally empty shell has one too.", "Energies are from the Fermi level, and states are counted down to −12 eV, or −17 for Al 3p. A shell may have gaps between its marks, so its centre is a mean and needn't be a level. Weight in a distant band can pull a mark far out, and the centre too.", "Densities of states are of both spins, and are converged to about 5%, except beside narrow peaks and in dips. Those at the Fermi level are averaged over about 0.1 eV, so beside a steep edge they take in its tail.", "The rest of the states lies in shells that aren't named, such as most elements' outer s, or in no orbital, as between the atoms. Most metals' empty p shells aren't projected on, so their neighbours' counts and shares take in part of that weight.", "The empty d shell of Sr is projected on for the shares, and not for the counts.", "The d shell of Sr is wide enough to take in part of the neighbours' states, so its weight at the Fermi level can be too high."], "structure": {"cell": {"a": 7.617, "c": 8.204}, "sites": [["Sr", "2b", 0, 0, 0.25], ["Pd", "2c", "1/3", "2/3", 0.25], ["Al", "6h", 0.528, 0.056, 0.25], ["Al", "12k", 0.2085, 0.417, 0.0085]], "relaxed_in": "r²SCAN", "starting_structure": "a guess, made by putting other elements into a known structure and scaling its cell"}, "values": {"filled_shells": {"Pd 4d": {"electrons_per_atom": 9.3, "centre_eV": -5.06, "lower_mark_eV": -6.2, "upper_mark_eV": -3.3}, "Al 3p": {"electrons_per_atom": 2.2, "centre_eV": -3.75, "lower_mark_eV": -8.0, "upper_mark_eV": -0.8}}, "states_at_the_fermi_level_per_eV_per_atom": 0.28, "mean_states_per_eV_per_atom_in_ranges_from_the_fermi_level": {"−1.5 to 0 eV": 0.33, "−0.3 to 0 eV": 0.33, "0 to 0.3 eV": 0.3, "0 to 1.5 eV": 0.35}, "shares_at_the_fermi_level_percent": {"Al 3p": 59, "Sr 4d": 9, "Pd 4d": 4, "the rest": 28}, "states_at_the_fermi_level_per_eV_per_atom_of_its_element": {"Sr 4d": 0.27, "Pd 4d": 0.11, "Al 3p": 0.21}}, "ground_state": {"method": "r²SCAN", "program": "our DFT code", "energy_above_hull_meV_per_atom": 15, "magnetic_order": "none"}, "notes_on_the_results": {"notes": ["Within 1.5 eV of the Fermi level the density of states, per eV and atom and averaged over about 0.1 eV, is highest (0.54) at +0.75 eV. Within 1.5 eV of the Fermi level it is lowest (0.27) at +1.30 eV."]}, "run_times": {"this_property": ["Our DFT code, r²SCAN single point with density of states, 2 runs (22 atoms, 180 k-points, 800-point k-mesh for the density of states): 22 s each on 16 vCPUs (AMD EPYC).", "Of these, the runs added for the analysis of the shells (methods run: r²SCAN) used 5.9 vCPU-minutes.", "Of these, the runs added for the analysis of the Fermi level (methods run: r²SCAN) used 5.9 vCPU-minutes.", "A calculation may also rest on runs that weren't added for it."]}}